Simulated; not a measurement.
{"formula": "CsCr3S3", "space_group": "P6_3/m", "property": "effective masses", "method": {"name": "r²SCAN without spin–orbit coupling or phonons, as the bare bands' conductivity masses, averaged over each edge's carriers at 300 K", "program": "The DFT code and BoltzTraP2 26.3.1", "known_error": "We have no test on magnets or on bands as narrow as its holes', whose masses depend strongly on the functional, and whose real carriers often hop as small polarons."}, "notes": ["A carrier's mass is the harmonic mean over directions.", "The distance to the next band is the least at one k-point, among the states within 0.1 eV of the edge.", "The moments are held in their order, which a real crystal may have lost at 300 K. Another order, even of nearly the same energy, can halve or double a heavy mass.", "Values are capped at 50 mₑ. A heavier mass is only rough, and the interpolation's noise can make it far too light.", "The remaining notes are on the crystal's structure and ground state.", "r²SCAN can choose the wrong magnetic order, or give one to a crystal that really has none."], "caution": "Some of these results are doubtful; see the notes after them.", "values": {"electron_mass_mₑ": 1.2, "electron_masses_by_direction_mₑ": {"in the ab plane": 9.0, "along c": 0.46}, "electron_density_of_states_mass_mₑ": 3.9, "effective_density_of_conduction_states_at_300_K_per_cm3": 2e+20, "conduction_bottom_at": "M", "distance_to_the_next_conduction_band_of_its_spin_eV": 0.01, "hole_mass_mₑ": 9.2, "hole_masses_by_direction_mₑ": {"in the ab plane": "over 50", "along c": 3.3}, "hole_density_of_states_mass_mₑ": 12, "effective_density_of_valence_states_at_300_K_per_cm3": 1.1e+21, "valence_top_at": "M", "distance_to_the_next_valence_band_of_its_spin_eV": 0.0}, "structure": {"cell": {"a": 9.324, "c": 4.392}, "sites": [["Cs", "2c", "1/3", "2/3", 0.25], ["Cr", "6h", 0.0285, 0.1976, 0.25], ["S", "6h", 0.3164, 0.2692, 0.25]], "relaxed_in": "r²SCAN", "starting_structure": "a guess, made by putting other elements into another crystal's structure, and relaxing or resizing it with learned potentials"}, "ground_state": {"method": "r²SCAN", "program": "dft", "energy_above_hull_meV_per_atom": 0, "magnetic_order": "antiferromagnetic"}, "notes_on_the_results": {"notes": ["Holes, whose edge lies at M: 79 mₑ in the ab plane and 3.31 along c, with a harmonic mean of 9.16. Their density-of-states mass, with all bands and valleys, is 12.3 mₑ. At the edge's own wavevector, the next band of its spin lies 0.07 eV lower. Among the states within 0.1 eV of the edge, that vertical distance falls to zero.", "The gap of these bands, 1.02 eV, is well under HSE06's, 1.87, but HSE06 can overstate the gaps of such compounds, so either may be the nearer.", "The remaining notes are on the crystal's structure and ground state.", "Without a U, the gap in r²SCAN of a compound with moments on an open d shell can be several times too narrow."]}, "run_times": {"this_property": ["r²SCAN single point with band energies, 5 runs (14 atoms, 144 k-points, spin-polarised): from 12 s (bands at 30 k-points) to 2.2 min (bands at 320 k-points) on 16 vCPUs, summing to 5.9 min.", "BoltzTraP2, band interpolation and Boltzmann transport (14 atoms, 16 bands, 356 irreducible k-points): 11 s on 4 vCPUs (Intel Xeon).", "Together these used 95 vCPU-minutes."]}}